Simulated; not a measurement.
{"material": "I-42m Cu₂CdSnTe₄(001) on Fm-3m BaO(100)", "family": "junctions of semiconductors and insulators", "design": {"substrate": "BaO", "film": "Cu2CdSnTe4", "fit": 1}, "method": "One abrupt interface between two stoichiometric slabs in vacuum, at 0 K, with the film strained to the substrate. Indices are on the axes of each space group's standard setting. Each crystal was relaxed beforehand in r²SCAN+rVV10 in VASP. The learned potential PET-MAD ranked its faces and endings, and with D3 chose the arrangement, and but for magnetic metals and some other magnets set the film's thinning and inner displacements and each slab's far face, which DFT holds as they are. r²SCAN+rVV10 in our DFT code (PAW, 480 eV, dipole correction) relaxed up to 6 Å on each side of the interface, and the same atoms of each slab alone, for up to three pairs of endings. The values are those of the pair with the highest work of separation less the cost of its two cuts, which is the potential's less what the bare slabs gain in DFT. Band edges are those of the unstrained bulk crystals in HSE06, plus any spin–orbit shift from r²SCAN in VASP, lined up by the atoms' potentials in each slab's middle, and followed to the interface along any field there.", "check_against_measurements": {"summary": "The valence offsets were compared with published measurements on 103 pairs, whatever face was measured, and the conduction offsets on 40, many of them derived from measured gaps. They were 0.91 and 0.93 eV off (root mean square). Half of the valence offsets were within 0.38 eV, but 19 missed by over 1 eV, and the worst by 3.9 eV. Sorted afterwards, those with a face that is said to be made neutral by a partly filled plane, or with a warning of a field, did no better than predicting no change, and those with a gap of over 6 eV were about 1.2 eV off. The work and the dipole are unchecked. About a fifth of the library was added after this comparison: most of its magnets, ordered alloys and semimetals, every crystal of over 24 atoms, and those with Pr, Nd or a noble gas.", "properties": {"valence offset": {"bar": "missed, with a mean error in a change of 0.92 eV, against a bar of 0.35 and 1.76 for predicting no change", "least_change_taken_as_resolved": "0.95 eV"}, "conduction offset": {"bar": "missed, with a mean error in a change of 0.70 eV, against a bar of 0.35 and 1.42 for predicting no change", "least_change_taken_as_resolved": "0.95 eV"}}}, "warnings": ["Spin–orbit coupling may close or invert Cu₂CdSnTe₄'s gap, which these edges don't allow for, so they may be out by a few tenths of an eV.", "Nothing tests how far the two crystals would react in time, or whether this interface could be grown. Other faces, endings or oxygen contents can give very different values."], "caution": "Some of these results are doubtful; see the notes after them.", "substrate": {"formula": "BaO", "space_group": "Fm-3m", "lattice_lengths_A": [5.516, 5.516, 5.516], "face": "(100)", "cells_in_the_ending": 1, "outer_planes_before_relaxing": "BaO, BaO at 2.8 Å", "on_the_relaxed_bare_face": "each element's outermost atom lies at a depth of 0.0 Å for Ba and 0.1 Å for O", "hse06_gap_eV": 3.23, "r2scan_rvv10_gap_without_spin_orbit_coupling_eV": 2.27, "spin_orbit_coupling_included": true, "bare_ionisation_energy_eV": 4.07, "bare_electron_affinity_eV": 0.84}, "film": {"formula": "Cu2CdSnTe4", "space_group": "I-42m", "lattice_lengths_A": [6.214, 6.214, 12.35], "face": "(001)", "cells_in_the_ending": 1, "outer_planes_before_relaxing": "Cu, Te₂ at 1.3 Å (the cut goes through a plane of Cu₂, and leaves it partly filled, with Cu)", "on_the_relaxed_bare_face": "each element's outermost atom lies at a depth of 0.0 Å for Te, 0.0 Å for Cu, 1.7 Å for Cd and 1.8 Å for Sn", "note": "The lattice lengths are the unstrained crystal's, and the bare levels the strained film's.", "hse06_gap_eV": 0.51, "r2scan_rvv10_gap_without_spin_orbit_coupling_eV": 0.17, "spin_orbit_coupling_included": true, "bare_ionisation_energy_eV": 4.87, "bare_electron_affinity_eV": 4.35}, "fit": "2 cells of Cu₂CdSnTe₄(001) on 5 of BaO(100), with [110] along [01-3], in 76.1 Å² and 134 atoms; the film is strained by −0.7% and −0.7% in the plane and +1.1% along its normal", "values": {"valence_offset_eV": 0.65, "conduction_offset_eV": -2.06, "work_of_separation_J_per_m2": 0.58, "shortest_distance_across_A": 1.88, "interface_dipole_eV": 1.45, "alignment": "straddling (type I), with the lower conduction edge in Cu₂CdSnTe₄ and the higher valence edge in Cu₂CdSnTe₄"}, "standard_errors": {}, "definitions": {"valence_offset_eV": "The film's valence edge less the substrate's.", "conduction_offset_eV": "The film's conduction edge less the substrate's.", "work_of_separation_J_per_m2": "The energy to part the interface into two relaxed slabs, with the film still strained.", "shortest_distance_across_A": "The shortest distance between an atom of the substrate and one of the film.", "interface_dipole_eV": "How far joining raises the film's levels against the substrate's, from where a common vacuum level puts them."}, "search": ["the learned potential PET-MAD, with D3's dispersion, relaxed 32 placings, and has a work of separation of 0.65 J/m² for this one", "BaO ends, before relaxing and in one cell of its face, in BaO, BaO at 2.8 Å", "Cu₂CdSnTe₄ ends, before relaxing and in one cell of its face, in Cu, Te₂ at 1.3 Å (the cut goes through a plane of Cu₂, and leaves it partly filled, with Cu)"], "other_endings": [], "bonding": "shortest distance across 1.88 Å (Cu–O, the film's atom first); contacts within 1.17 times their covalent radii and 0.7 Å of both atoms' shortest: Cu–O 1.3 per nm² at 1.88 Å, Cu–Ba 1.3 per nm² at 3.44 Å, Te–Ba 7.9 per nm² at 3.54–4.08 Å", "structure": {"cell_A": [[3.901, 7.801, 0.0], [-7.801, 3.901, 0.0], [0.0, 0.0, 56.0]], "symbols": "Ba O Ba O Ba O Ba O Ba O Ba O Ba O Ba O Ba O Ba O Ba O Ba O Ba O Ba O Ba O Ba O Ba O Ba O Ba O Ba O Ba O Ba O Ba O Ba O Ba O Ba O Ba O Ba O Ba O Ba O Ba O Ba O Ba O Ba O Ba O Cu Te Te Cd Sn Te Te Cu Cu Te Te Cd Sn Te Te Cu Cu Te Te Cd Sn Te Te Cu Cu Te Te Cd Sn Te Te Cu Cu Te Te Cd Sn Te Te Cu Cu Te Te Cd Sn Te Te Cu Cu Te Te Cd Sn Te Te Cu Cu Te Te Cd Sn Te Te Cu", "substrate_atoms": 70, "positions_from_the_learned_potential_A": [[-3.9, 7.8, 6.95], [-1.96, 5.84, 7.09], [-1.95, 5.85, 9.68], [-3.91, 7.81, 9.62], [-3.9, 7.8, 12.46], [-1.95, 5.85, 12.46], [-1.95, 5.85, 15.22], [-3.9, 7.8, 15.22], [-3.9, 7.8, 17.98], [-1.95, 5.85, 17.98], [-1.97, 5.85, 20.72], [-3.9, 7.8, 20.74], [-3.93, 3.98, 23.57], [-1.96, 5.89, 23.27], [-3.9, 11.7, 6.95], [-1.96, 9.74, 7.09], [-1.95, 9.76, 9.68], [-0.01, 0.0, 9.62], [-3.9, 11.7, 12.46], [-1.95, 9.75, 12.46], [-1.95, 9.75, 15.22], [-3.9, 11.7, 15.22], [-3.9, 11.7, 17.98], [-1.95, 9.75, 17.98], [-1.94, 9.75, 20.75], [-0.02, 0.02, 20.79], [-3.9, 7.79, 23.56], [-1.88, 9.77, 23.31], [-0.0, 3.9, 6.95], [-5.86, 5.84, 7.09], [-5.85, 5.85, 9.68], [-0.01, 3.9, 9.62], [-0.0, 3.9, 12.46], [-5.85, 5.85, 12.46], [-5.85, 5.85, 15.22], [-0.0, 3.9, 15.22], [-0.0, 3.9, 17.98], [-5.85, 5.85, 17.98], [-5.85, 5.85, 20.75], [-0.02, 3.88, 20.78], [-3.86, 11.6, 23.54], [-5.84, 5.88, 23.31], [-0.0, 7.8, 6.95], [1.95, 5.84, 7.09], [1.95, 5.85, 9.68], [-0.01, 7.81, 9.62], [-0.0, 7.8, 12.46], [1.95, 5.85, 12.46], [1.95, 5.85, 15.22], [-0.0, 7.8, 15.22], [-0.0, 7.8, 17.98], [1.95, 5.85, 17.98], [1.98, 5.86, 20.72], [0.03, 7.83, 20.77], [0.11, 3.99, 23.49], [2.03, 5.84, 23.27], [-3.9, 3.9, 6.95], [-1.96, 1.94, 7.09], [-1.95, 1.95, 9.68], [-3.91, 3.9, 9.62], [-3.9, 3.9, 12.46], [-1.95, 1.95, 12.46], [-1.95, 1.95, 15.22], [-3.9, 3.9, 15.22], [-3.9, 3.9, 17.98], [-1.95, 1.95, 17.98], [-1.95, 1.95, 20.82], [-3.88, 3.89, 20.79], [-0.1, 7.73, 23.5], [-1.92, 1.97, 23.57], [0.05, 5.83, 49.05], [2.18, 4.7, 49.05], [-0.13, 1.13, 49.05], [2.99, 6.81, 47.33], [-0.91, 8.76, 47.26], [1.03, 7.79, 45.51], [-2.85, 9.75, 45.51], [-1.89, 1.94, 44.16], [0.06, 5.84, 44.17], [0.05, 0.95, 42.81], [2.02, 4.88, 42.81], [-0.91, 8.76, 41.04], [3.0, 6.81, 41.04], [-2.87, 9.75, 39.27], [1.06, 7.78, 39.27], [0.06, 5.84, 37.92], [-1.89, 1.94, 37.92], [2.0, 4.85, 36.57], [0.07, 0.98, 36.57], [3.0, 6.81, 34.8], [-0.9, 8.76, 34.8], [1.03, 7.8, 33.03], [-2.84, 9.73, 33.03], [-1.89, 1.94, 31.68], [0.06, 5.84, 31.68], [0.07, 0.97, 30.36], [2.02, 4.87, 30.3], [-0.86, 8.76, 28.52], [3.03, 6.84, 28.59], [-2.77, 9.99, 26.76], [1.12, 7.77, 26.82], [-1.92, 1.94, 25.44], [-5.8, 3.88, 49.05], [-3.67, 2.75, 49.05], [-2.08, 6.98, 49.05], [-2.86, 4.86, 47.33], [1.04, 2.91, 47.26], [-4.82, 5.84, 45.51], [-0.9, 3.9, 45.51], [-3.84, 7.79, 44.16], [-5.79, 3.89, 44.17], [-1.9, 6.8, 42.81], [-3.83, 2.93, 42.81], [1.05, 2.91, 41.04], [-2.85, 4.86, 41.04], [-0.92, 3.9, 39.27], [-4.79, 5.83, 39.27], [-5.79, 3.89, 37.92], [-3.84, 7.79, 37.92], [-3.85, 2.9, 36.57], [-1.88, 6.83, 36.57], [-2.86, 4.86, 34.8], [1.05, 2.91, 34.8], [-4.82, 5.85, 33.03], [-0.89, 3.88, 33.03], [-3.84, 7.79, 31.68], [-5.79, 3.89, 31.68], [-1.9, 6.82, 30.3], [-3.85, 2.9, 30.36], [0.99, 2.91, 28.53], [-2.88, 4.83, 28.61], [-0.99, 3.9, 26.83], [-4.87, 5.64, 26.79], [-3.82, 7.82, 27.01]], "relaxed_positions_A": [[-3.9, 7.8, 6.95], [-1.96, 5.84, 7.09], [-1.95, 5.85, 9.68], [-3.91, 7.81, 9.62], [-3.9, 7.8, 12.46], [-1.95, 5.85, 12.46], [-1.95, 5.85, 15.22], [-3.9, 7.8, 15.22], [-3.9, 7.8, 17.98], [-1.95, 5.85, 17.98], [-1.96, 5.84, 20.72], [-3.9, 7.8, 20.79], [-3.92, 3.99, 23.54], [-1.96, 5.87, 23.26], [-3.9, 11.7, 6.95], [-1.96, 9.74, 7.09], [-1.95, 9.76, 9.68], [-0.01, 0.0, 9.62], [-3.9, 11.7, 12.46], [-1.95, 9.75, 12.46], [-1.95, 9.75, 15.22], [-3.9, 11.7, 15.22], [-3.9, 11.7, 17.98], [-1.95, 9.75, 17.98], [-1.94, 9.76, 20.75], [-0.01, 0.02, 20.84], [-3.9, 7.8, 23.5], [-1.91, 9.75, 23.31], [-0.0, 3.9, 6.95], [-5.86, 5.84, 7.09], [-5.85, 5.85, 9.68], [-0.01, 3.9, 9.62], [0.0, 3.9, 12.46], [-5.85, 5.85, 12.46], [-5.85, 5.85, 15.22], [0.0, 3.9, 15.22], [0.0, 3.9, 17.98], [-5.85, 5.85, 17.98], [-5.85, 5.85, 20.75], [-0.01, 3.87, 20.8], [-3.87, 11.62, 23.54], [-5.86, 5.86, 23.31], [-0.0, 7.8, 6.95], [1.95, 5.84, 7.09], [1.95, 5.85, 9.68], [-0.01, 7.81, 9.62], [0.0, 7.8, 12.46], [1.95, 5.85, 12.46], [1.95, 5.85, 15.22], [0.0, 7.8, 15.22], [0.0, 7.8, 17.98], [1.95, 5.85, 17.98], [1.97, 5.86, 20.72], [0.02, 7.83, 20.81], [0.1, 3.98, 23.48], [1.99, 5.84, 23.26], [-3.9, 3.9, 6.95], [-1.96, 1.94, 7.09], [-1.95, 1.95, 9.68], [-3.91, 3.9, 9.62], [-3.9, 3.9, 12.46], [-1.95, 1.95, 12.46], [-1.95, 1.95, 15.22], [-3.9, 3.9, 15.22], [-3.9, 3.9, 17.98], [-1.95, 1.95, 17.98], [-1.95, 1.95, 20.81], [-3.88, 3.88, 20.83], [-0.08, 7.73, 23.49], [-1.94, 1.95, 23.59], [0.04, 5.84, 49.06], [2.18, 4.71, 49.07], [-0.13, 1.13, 49.07], [2.98, 6.82, 47.35], [-0.92, 8.76, 47.27], [1.03, 7.79, 45.53], [-2.86, 9.75, 45.53], [-1.89, 1.95, 44.18], [0.06, 5.85, 44.19], [0.05, 0.95, 42.83], [2.02, 4.88, 42.83], [-0.91, 8.77, 41.06], [2.99, 6.81, 41.06], [-2.87, 9.75, 39.29], [1.06, 7.78, 39.29], [0.06, 5.85, 37.94], [-1.89, 1.94, 37.94], [2.0, 4.85, 36.59], [0.06, 0.98, 36.59], [2.99, 6.82, 34.82], [-0.91, 8.76, 34.82], [1.03, 7.8, 33.05], [-2.85, 9.73, 33.05], [-1.89, 1.95, 31.7], [0.06, 5.85, 31.7], [0.07, 1.0, 30.38], [2.02, 4.88, 30.33], [-0.83, 8.74, 28.53], [3.06, 6.84, 28.62], [-2.76, 9.96, 26.77], [1.15, 7.73, 26.83], [-1.92, 1.95, 25.47], [-5.81, 3.89, 49.06], [-3.67, 2.76, 49.07], [-2.08, 6.98, 49.07], [-2.87, 4.87, 47.35], [1.03, 2.91, 47.27], [-4.82, 5.84, 45.53], [-0.91, 3.9, 45.53], [-3.84, 7.8, 44.18], [-5.79, 3.9, 44.19], [-1.9, 6.8, 42.83], [-3.84, 2.93, 42.83], [1.04, 2.91, 41.06], [-2.86, 4.86, 41.06], [-0.92, 3.9, 39.29], [-4.8, 5.83, 39.29], [-5.79, 3.9, 37.94], [-3.84, 7.8, 37.94], [-3.85, 2.9, 36.59], [-1.89, 6.83, 36.59], [-2.86, 4.87, 34.82], [1.04, 2.91, 34.82], [-4.82, 5.85, 33.05], [-0.9, 3.88, 33.05], [-3.84, 7.8, 31.7], [-5.79, 3.9, 31.7], [-1.9, 6.82, 30.33], [-3.86, 2.89, 30.38], [0.95, 2.95, 28.55], [-2.93, 4.84, 28.62], [-1.03, 3.94, 26.83], [-4.92, 5.64, 26.79], [-3.83, 7.8, 26.94]], "largest_force_eV_per_A": 0.07}, "notes_on_the_results": {"known_limit": "Our DFT code often warns that a k-mesh, which is shifted off Γ, lacks the crystal's symmetry. For 107 bulk crystals with that warning, the HSE06 gaps were within 0.1 eV of VASP's. Its effect on the slabs is untested. ", "warnings": ["Cu₂CdSnTe₄'s bare levels, and so the dipole, are those of its partly filled plane, and may be far from a real surface's. So may the line-up, where the crystals hardly bond.", "The joined cell has rearranged, moving an atom of Cu in Cu₂CdSnTe₄ by 1.5 Å, and another search could end elsewhere.", "Alone, the slab of Cu₂CdSnTe₄ has rearranged, moving an atom of Cu by 1.4 Å, much as in the joined cell. Its bare levels are that slab's, and the work is measured against it."]}, "run_times": ["structure search with the learned potential PET-MAD and D3 (134 atoms): 159 s on 16 vCPUs (AMD EPYC).", "r²SCAN+rVV10 potentials and edges of a bulk crystal in our DFT code, 2 runs (2 to 8 atoms): 4 to 8 s each on 16 vCPUs (AMD EPYC).", "HSE06 band edges of a bulk crystal in our DFT code, 2 runs (2 to 8 atoms): 5 to 22 s each on 16 vCPUs (AMD EPYC, Intel Xeon).", "r²SCAN+rVV10 relaxation of a slab in our DFT code, 3 runs (64 to 134 atoms): 40 to 442 s each on 16 vCPUs (AMD EPYC, Intel Xeon).", "r²SCAN+rVV10 single point of a slab in our DFT code, 3 runs (64 to 134 atoms): 69 to 706 s each on 16 vCPUs (AMD EPYC, Intel Xeon)."]}